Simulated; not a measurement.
{"formula": "Ba5GaRh2O11", "space_group": "Pnma", "property": "effective masses", "method": {"name": "r²SCAN without spin–orbit coupling or phonons, as the bare bands' conductivity masses, averaged over each edge's carriers at 300 K", "program": "The DFT code and BoltzTraP2 26.3.1"}, "notes": ["A carrier's mass is the harmonic mean over directions.", "The distance to the next band is the least at one k-point, among the states within 0.1 eV of the edge.", "A density-of-states mass is that of one band with both spins which would hold as many carriers.", "The moments are held in their order, which a real crystal may have lost at 300 K. Another order, even of nearly the same energy, can halve or double a heavy mass.", "Values are capped at 50 mₑ. A heavier mass is only rough, and the interpolation's noise can make it far too light.", "Coordinates of k are in the reciprocal axes of the conventional cell.", "The remaining notes are on the crystal's structure and ground state.", "r²SCAN can choose the wrong magnetic order, or give one to a crystal that really has none."], "caution": "Some of these results are doubtful; see the notes after them.", "structure": {"cell": {"a": 18.891, "b": 5.808, "c": 11.094}, "sites": [["Ba", "4c", 0.0273, 0.25, 0.1053], ["Ba", "4c", 0.0681, 0.25, 0.4724], ["Ba", "4c", 0.2474, 0.25, 0.8731], ["Ba", "4c", 0.3295, 0.25, 0.5509], ["Ba", "4c", 0.3637, 0.25, 0.1944], ["Ga", "4c", 0.1904, 0.25, 0.2418], ["Rh", "4c", 0.0666, 0.25, 0.7931], ["Rh", "4c", 0.4372, 0.25, 0.7986], ["O", "4c", 0.1494, 0.25, 0.6907], ["O", "4c", 0.2323, 0.25, 0.0949], ["O", "4c", 0.2521, 0.25, 0.366], ["O", "4c", 0.4108, 0.25, 0.9651], ["O", "4c", 0.4709, 0.25, 0.6251], ["O", "8d", 0.0148, 0.0209, 0.6812], ["O", "8d", 0.1004, 0.0169, 0.9008], ["O", "8d", 0.1349, 0.5088, 0.2553]], "relaxed_in": "r²SCAN", "starting_structure": "a guess, made by putting other elements into another crystal's structure, and relaxing or resizing it with learned potentials"}, "values": {"electron_mass_mₑ": 11, "electron_masses_by_direction_mₑ": {"along b": 6.2, "along c": 8.5, "along a": "over 50"}, "electron_density_of_states_mass_mₑ": 8.8, "effective_density_of_conduction_states_at_300_K_per_cm3": 6.5e+20, "conduction_bottom_at": "zone-boundary point k = (0, 0.5, 0.5)", "distance_to_the_next_conduction_band_of_its_spin_eV": 0.0, "distance_to_the_conduction_bottom_of_the_other_spin_eV": 2.07, "hole_mass_mₑ": 8.1, "hole_masses_by_direction_mₑ": {"along b": 5.2, "along a": 10, "along c": 12}, "hole_density_of_states_mass_mₑ": 5.0, "effective_density_of_valence_states_at_300_K_per_cm3": 2.8e+20, "valence_top_at": "near k = (0, 0.44, 0)", "distance_to_the_next_valence_band_of_its_spin_eV": 0.0, "distance_to_the_valence_top_of_the_other_spin_eV": 0.34}, "ground_state": {"method": "r²SCAN", "program": "dft", "energy_above_hull_meV_per_atom": 0, "magnetic_order": "ferromagnetic", "kind_of_order_is_decided_in_this_method": false}, "notes_on_the_results": {"notes": ["Electrons, whose edge lies at the zone-boundary point k = (0, 0.5, 0.5): 6.19 mₑ along b, 8.46 along c and 200 along a, with a harmonic mean of 10.5. Their density-of-states mass, that of one band with both spins which would hold as many carriers as all their valleys do, is 8.76 mₑ. Two bands of one spin meet at the edge, to within 5 meV. The other spin's edge lies about 2.07 eV higher.", "HSE06 puts the valence top near k = (0, 0, 0.48), so the holes' masses may differ from these.", "The gap of these bands, 0.15 eV, is well under HSE06's, 1.08, but HSE06 can overstate the gaps of such compounds, so either may be the nearer.", "The real crystal may be a metal, without these band edges.", "The remaining notes are on the crystal's structure and ground state.", "The magnetic order is undecided, since the lowest states are too close to rank with confidence.", "The gap depends on the order: in r²SCAN and on the same k-points, another state, with opposed spins and no net moment, has a gap that is 0.10 eV wider.", "Without a U, the gap in r²SCAN of a compound with moments on an open d shell can be several times too narrow.", "The ground state leaves out spin–orbit coupling, which is strong on Rh, and can change or remove the moments, and with them the order and any gap."], "on_the_method": {"known_error": "We have no test on magnets or on bands as narrow as its electrons' and holes', whose masses depend strongly on the functional, and whose real carriers often hop as small polarons."}}, "run_times": {"this_property": ["r²SCAN single point with band energies, 8 runs (76 atoms, 36 k-points, spin-polarised): from 96 s (bands at 36 k-points) to 12 min (bands at 160 k-points) on 16 vCPUs, summing to 41 min.", "BoltzTraP2, band interpolation and Boltzmann transport (76 atoms, 28 bands, 115 irreducible k-points): 5 s on 4 vCPUs (AMD EPYC).", "Together these used 11 vCPU-hours."]}}